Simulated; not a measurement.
{"formula": "Tl3RhO3", "space_group": "P2_1/m", "property": "Bader charges", "method": {"name": "r²SCAN+rVV10, with Bader's analysis of the density", "program": "our DFT code", "known_error": "In our tests on over 100 crystals, our DFT code's and VASP's mean charges of an element differed by 0.01 e in the median, and by about 0.3 e at most, in perchlorates, where our DFT code's match a calculation with all the electrons."}, "notes": ["Sites are numbered by element in the order of the structure's list, and are given only where an element's atoms differ by 0.05 e or more.", "A Bader charge is not an oxidation state: in a salt it's usually smaller, and in an alloy it also counts how the atoms share the space.", "Our own script averages the atoms' charges, and gives any maximum of the density on a bond between two like atoms of a non-metal or metalloid to those atoms.", "Electrons between the atoms, as in an electride, count as an atom's unless the density has a maximum there.", "The values leave out spin–orbit coupling."], "caution": "The crystal's structure or ground state is in some doubt; see the notes after the results.", "structure": {"cell": {"a": 7.63, "b": 3.256, "c": 9.974, "beta": 91.23}, "sites": [["Tl", "2e", 0.1293, 0.25, 0.3684], ["Tl", "2e", 0.6458, 0.25, 0.8878], ["Tl", "2e", 0.6558, 0.25, 0.3475], ["Rh", "2e", 0.0925, 0.25, 0.8887], ["O", "2e", 0.096, 0.25, 0.6826], ["O", "2e", 0.0804, 0.25, 0.0971], ["O", "2e", 0.7411, 0.25, 0.1123]], "relaxed_in": "r²SCAN+rVV10", "starting_structure": "a guess, made by putting other elements into another crystal's structure, and relaxing or resizing it with learned potentials"}, "values": {"mean_charges_e": {"Tl": 0.63, "Rh": 1.3, "O": -1.06}, "charges_of_unlike_sites_e": {"O1": -1.11, "O2": -1.04, "O3": -1.03}, "mean_basin_volumes_Å3": {"Tl": 26.1, "Rh": 12.2, "O": 11.2}}, "ground_state": {"method": "r²SCAN+rVV10", "program": "our DFT code", "energy_above_hull_meV_per_atom": 0, "magnetic_order": "none"}, "notes_on_the_results": {"notes": ["The remaining notes are on the crystal's structure and ground state.", "The ground state's bands, in r²SCAN+rVV10, touch or overlap only slightly, and that functional can close a real gap.", "Spin–orbit coupling takes the ground state's density of states at the Fermi level from 0.05 to 0.08 per eV per atom."]}, "run_times": {"this_property": ["Our DFT code, r²SCAN+rVV10 single point with Bader charges (14 atoms, 360 k-points): 9 s on 16 vCPUs (AMD EPYC)."]}}